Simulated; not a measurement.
{"formula": "CuPd2S4", "space_group": "Cmmm", "property": "plasma frequency and Fermi velocity", "method": {"name": "r²SCAN", "program": "The DFT code and BoltzTraP2 26.3.1", "known_error": "In our tests on 28 metals, its plasma frequencies missed the measured ones by 13% in the median and were mostly too high, most of all in the magnets Fe and FeSn, at 1.7 and 2.6 times the measured."}, "notes": ["The sums over the Fermi surface are at 300 K, without spin–orbit coupling. The plasma frequency is Drude's, unscreened. All electrons are taken to have one mean free path λ, which isn't calculated. Correlations that make electrons heavier are left out.", "The remaining notes are on the crystal's structure and ground state.", "r²SCAN puts Cu's and Ag's filled d levels too high, so such a compound's gap is typically 0.6 to 1.1 eV too narrow, and can close."], "caution": "Some of these results are doubtful; see the notes after them.", "values": {"plasma_frequency_eV": 2.36, "rms_fermi_velocity_1e5_m_per_s": 4.67, "resistivity_times_mean_free_path_1e-16_ohm_m2": 49.8, "lowest_plasma_frequency_eV": 0.81, "highest_plasma_frequency_eV": 3.85, "resistivity_times_mean_free_path_along_best_axis_1e-16_ohm_m2": 21.1, "resistivity_times_mean_free_path_along_worst_axis_1e-16_ohm_m2": 201}, "structure": {"cell": {"a": 6.818, "b": 10.387, "c": 6.971}, "sites": [["Cu", "4i", 0, 0.3518, 0], ["Pd", "4f", 0.25, 0.25, 0.5], ["Pd", "4k", 0, 0, 0.2474], ["S", "4g", 0.2477, 0, 0], ["S", "4h", 0.24, 0, 0.5], ["S", "8n", 0, 0.2298, 0.2664]], "relaxed_in": "r²SCAN", "starting_structure": "a guess, made by putting other elements into another crystal's structure, and relaxing or resizing it with learned potentials"}, "ground_state": {"method": "r²SCAN", "program": "dft", "energy_above_hull_meV_per_atom": 34, "magnetic_order": "none"}, "notes_on_the_results": {"notes": ["The plasma frequency is 3.85 eV along b, 1.10 along a and 0.81 along c, with a root mean square of 2.36. On their own k-mesh, these sums have 0.17 states per eV and atom at the Fermi level.", "The resistivity times λ is 21.1 × 10⁻¹⁶ Ω m² along b, 127 along a and 201 along c, with a harmonic mean of 49.8.", "These figures aren't quite converged: between the two densest k-meshes that were used, the lowest, the middle and the highest plasma frequency differ by 0.02, 0.03 and 0.17 eV, and their root mean square by 4%.", "A check of the slopes at some points suggests that the interpolation makes the plasma frequency about 4% too low.", "Its free electrons move almost only along one direction. Such a metal often opens a gap by a Peierls distortion, which needs a larger cell or less symmetry than the relaxation allows."]}, "run_times": {"this_property": ["r²SCAN single point with band energies, 34 runs (14 atoms, 192 k-points): from 12 s (bands at 60 k-points) to 71 s (bands at 1,073 k-points) on 16 vCPUs, summing to 24 min.", "BoltzTraP2, band interpolation and Boltzmann transport, 5 runs (14 atoms, 5 bands): from 2 s (60 irreducible k-points) to 33 s (2,570 irreducible k-points) on 4 vCPUs (Intel Xeon), summing to 46 s.", "BoltzTraP2, band interpolation and Boltzmann transport, 2 runs (14 atoms, 5 bands): 2.2 min (6,883 irreducible k-points) and 15 min (15,022 irreducible k-points) on 32 vCPUs.", "Together these used 15 vCPU-hours."]}}